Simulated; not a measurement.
{"formula": "Sr4RhNbO8", "space_group": "Cmmm", "property": "Bader charges", "method": {"name": "r²SCAN, with Bader's analysis of the density", "program": "our DFT code", "known_error": "In our tests on over 100 crystals, our DFT code's and VASP's mean charges of an element differed by 0.01 e in the median, and by about 0.3 e at most, in perchlorates, where our DFT code's match a calculation with all the electrons."}, "notes": ["Sites are numbered by element in the order of the structure's list, and are given only where an element's atoms differ by 0.05 e or more.", "A Bader charge is not an oxidation state: in a salt it's usually smaller, and in an alloy it also counts how the atoms share the space.", "Our own script averages the atoms' charges, and gives any maximum of the density on a bond between two like atoms of a non-metal or metalloid to those atoms.", "The remaining notes are on the crystal's structure and ground state.", "In our tests on compounds of Rh, Ir, Pd, Pt or Au with oxygen or a halogen, the gap in r²SCAN was typically 30 to 50% narrower than HSE06's, which may itself be too wide."], "structure": {"cell": {"a": 5.567, "b": 12.711, "c": 5.559}, "sites": [["Sr", "4i", 0, 0.3524, 0], ["Sr", "4j", 0, 0.1453, 0.5], ["Rh", "2a", 0, 0, 0], ["Nb", "2c", 0.5, 0, 0.5], ["O", "4i", 0, 0.1641, 0], ["O", "4j", 0, 0.3395, 0.5], ["O", "8o", 0.2527, 0, 0.2535]], "relaxed_in": "r²SCAN", "starting_structure": "a guess, made by putting other elements into another crystal's structure, and relaxing or resizing it with learned potentials"}, "values": {"mean_charges_e": {"Sr": 1.6, "Rh": 1.4, "Nb": 2.77, "O": -1.32}, "charges_of_unlike_sites_e": {"O1": -1.34, "O2": -1.42, "O3": -1.26}, "mean_basin_volumes_Å3": {"Sr": 16.6, "Rh": 11.1, "Nb": 8.6, "O": 13.8}}, "ground_state": {"method": "r²SCAN", "program": "our DFT code", "energy_above_hull_meV_per_atom": 0, "magnetic_order": "none"}, "run_times": {"this_property": ["Our DFT code, r²SCAN single point with Bader charges (14 atoms, 200 k-points): 20 s on 4 vCPUs (AMD EPYC)."]}}